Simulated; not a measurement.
{"film": "amorphous In–Ga–Zn oxide (In:Ga:Zn = 5:1:3)", "defect": "one added Cl", "series": "Added Cl atoms in amorphous In–Ga–Zn oxide (In:Ga:Zn = 5:1:3), from site to site", "method": "Plane-wave PAW DFT in our DFT code, at the one k-point (¼, ¼, ¼) and at the film's own fixed lattice. r²SCAN found the structures, with the middle of a smooth cutoff at 330 eV in the searches and then at 540 eV. HSE06, DD-PBE0 and HISS are single points at those structures, at 510 eV. DD-PBE0 has 1/ε∞ = 0.255 of exact exchange, by the film's calculated ε∞, and HISS is a double range-separated hybrid. An even number of electrons was relaxed without spin, and then tested for a lower magnetic state in r²SCAN, but not in the hybrids. \"HSE06, relaxed\" is no single point, but has each structure converged again in HSE06. At each charge DFT relaxed starting structures about the site. Where a first round of those gave a form of the wanted sort, with an even number of electrons, a learned potential proposed more. The lowest form of that sort was taken, which needn't be the lowest in the cell. Where hops were searched, it then settled, step by step, into any lower minimum that it reaches with its charge kept, either over less than 0.2 eV or, if that minimum is no hop away, by a way no higher than its lowest hop. The film wasn't annealed about it. Only the ion Cl⁻ was searched, between the film's atoms or in the place of an O that it pushes out. The first starts lay within about 3.5 Å of the chosen O, and were followed wherever they relaxed to. A hop moves the defect by over 1.5 Å, or changes which anions are bonded to each other. It keeps its charge all the way, and in r²SCAN has a barrier back of at least 0.15 eV. Ways on which the charge leaves for a band weren't aimed at, and don't count. A move of under 2.5 Å counts only if the ion both loses a metal and gains one. Changing places with an O was hardly searched. A hop may only cross the void that it's in, and leaving that can take several times as much, so the lowest doesn't show how mobile it is. A hop's barrier is r²SCAN's highest saddle over the start, with no zero-point energy or correction for images. Where it has several, those within 0.1 eV of that one were tested too, and some lower ones, as where its prefactor is large. Its rate adds the waiting time over any of them that lengthens the wait by a quarter or more in some method. An untested one may still be the slowest. A rate is along that one way, and counts no time in any minimum but the start. A hop's end may fall further. A single hop may be undone, so these aren't the activation energies of diffusion. Climbing-image nudged elastic bands (NEBs) ran towards the likeliest neighbouring minima. A saddle was sought at each hump, and any that converged was relaxed down both sides, until saddles, or NEBs with no hump, joined the two ends, or a few rounds had run. The lowest hops found are given, with each sort of end in turn. Rates are from harmonic transition-state theory with quantum modes and no thermal expansion, times Skodje and Truhlar's tunnelling factor for a parabolic barrier. A prefactor is one saddle's rate divided by exp(−barrier/kT), so it includes the zero-point energy, which the barrier leaves out. Every method's rate has r²SCAN's prefactor, in which any other mode within 15 cm⁻¹ of zero counts as 15. The modes are the whole cell's, at the lower cutoff. Structures and charges are r²SCAN's. A way that was still unjoined after a few rounds of NEBs was dropped, unless those put it under every joined hop, in which case more were run. In, Ga and Zn count as bonded to O, F or N within 2.65, 2.35 and 2.5 Å, and to Cl within 0.35 more. Two anions are bonded within 2.1 Å, or 2.3 with Cl. A metal's count of O leaves out an added O₂. Its bond to O is broken or made if it passes that length by 0.15 Å on both sides.", "film's_making": "The film is modelled by 6 cubic, periodic and stoichiometric cells of 168 atoms, with no surface and no hydrogen of their own. A learned potential cooled each from a melt, at 10 K/ps from 1,900 to 700 K, at no pressure. 2 more of this film's cells were dropped for beginning to crystallise. r²SCAN relaxed the cells to zero pressure, though a cube keeps a shear stress of about 1 GPa, and aged them: it put a vacancy (neutral, and +2) or a proton at each O, or a hydride beside each metal atom, relaxed, undid that and relaxed again, and kept any form that was over 0.04 eV lower with no O–O or metal–metal bond. A wider search can still find lower ones. A sputtered or ALD film isn't made so, and its structure may differ.", "known_errors": "At 14 sites of seven such defects in two compositions, r²SCAN's search was repeated with about twice the starts and paths. Two, of F and Cl in an O's place, found lower starts and hadn't ended. Of the others' 14 lowest barriers, eight stayed within 0.05 eV, and six fell, by 3 to 23%, so a lower hop is often missed. Converged again in cells four times as large, in r²SCAN at the lower cutoff, 13 barriers moved by 0.06 eV (root mean square; 4% of their mean), and one of them by about 20%. Another, which moves 26 atoms, didn't converge there. At the same structures, 94 r²SCAN barriers, none of them O₂'s, differed in VASP by 0.05 eV (root mean square; 4% of their mean), and the oxide ion's by 9%. Against the RPA at the same structures, 131 barriers of F, Cl, N₂ and the oxide ion differed by 8% in r²SCAN, 4% in HSE06, 5% in DD-PBE0 and 14% in HISS (root mean squares, over their mean of 1.3 eV). These defects' prefactors weren't tested, and nor was the harmonic approximation.", "lab_check": "We know of no measured barrier or rate that is surely this defect's, so these values are unchecked.", "cell": {"atoms": "In40 Ga8 Zn24 O96", "side_Å": 12.89, "film's_density_g/cm³": 6.31}, "site": "cell 6, site 143, an O that was chosen at random, apart from its cell's others", "charges": [{"charge": "−1", "start": {"it_is": "a chloride ion", "its_anions": [{"atom": "Cl", "its_metals_(and_how_many_O_each_has)": "In at 2.75 Å (5 O), In at 2.77 Å (5 O), In at 2.81 Å (5 O)", "Bader_charge_e": -0.72}]}, "search": "42 relaxations at neighbouring places, 61 NEBs and 17 saddles, some of which may be the same", "hops": [{"hop": "Cl moves to another place", "its_move_Å": 3.42, "its_metals": {"kept": "none", "lost": "In3", "gained": "In2Zn2"}, "saddles_on_the_way": 3, "film's_change": {"furthest_move": "Cl by 3.42 Å", "move_over_0.5_Å": "1 Cl, 8 O, 2 Zn and 1 In", "bonds_broken": "5 In–O and 4 Zn–O", "bonds_made": "4 In–O and 2 Zn–O"}, "saddle": {"its_unstable_mode_moves_most": "O", "its_anions": [{"atom": "Cl", "its_metals_(and_how_many_O_each_has)": "Zn at 2.30 Å (3 O), Zn at 2.37 Å (3 O), In at 2.79 Å (5 O), In at 2.94 Å (5 O)", "Bader_charge_e": -0.67}], "moving_O's_metals": "Zn at 2.04 Å (5 O), In at 2.14 Å (5 O), In at 2.16 Å (5 O)", "atoms_within_3.5_Å_of_the_moving_O_xyz": "O 0.00 0.00 0.00; Zn -0.83 -1.68 0.79; In 0.72 1.98 -0.38; In 1.41 -1.02 -1.28; O 2.42 0.76 -0.79; O 0.42 -2.71 -0.72; Zn -2.24 1.28 -1.29; O -0.85 -0.75 2.65; Cl -1.75 -0.78 -2.19; In 0.58 0.83 2.81; O 0.30 2.59 1.66; O -1.16 2.76 -0.96; O 2.46 -0.24 2.24; O -2.73 1.41 1.59; O -2.75 -2.08 0.48", "imaginary_wavenumber_cm⁻¹": 50}, "end": {"it_is": "a chloride ion", "its_anions": [{"atom": "Cl", "its_metals_(and_how_many_O_each_has)": "Zn at 2.34 Å (3 O), Zn at 2.54 Å (4 O), In at 2.56 Å (5 O), In at 2.84 Å (5 O)", "Bader_charge_e": -0.67}]}, "end_over_the_start_eV": {"r²SCAN": 1.99, "HSE06": 2.1, "DD-PBE0": 2.09, "HISS": 2.19, "HSE06, relaxed": 2.1}, "barrier_eV": {"r²SCAN": 2.88, "HSE06": 3.03, "DD-PBE0": 3.03, "HISS": 3.16, "HSE06, relaxed": 3.02}, "barrier's_range_across_methods": {"eV": 0.28, "percent_of_their_mean": 9}, "zero-point_change_eV": 0.0, "other_saddles_that_slow_it": [{"over_r²SCAN's_highest_eV": {"r²SCAN": -0.05, "HSE06": -0.01, "DD-PBE0": -0.01, "HISS": 0.05}, "imaginary_wavenumber_cm⁻¹": 63, "zero-point_change_eV": -0.02, "prefactor_THz": {"100 °C": 210.0, "250 °C": 230.0, "400 °C": 230.0}}], "rates": {"100 °C": {"prefactor_THz": 36.0, "log10_of_the_rate_per_second": {"r²SCAN": -25.4, "HSE06": -27.4, "DD-PBE0": -27.4, "HISS": -29.4, "HSE06, relaxed": -27.3}, "range_in_decades": 3.9}, "250 °C": {"prefactor_THz": 40.0, "log10_of_the_rate_per_second": {"r²SCAN": -14.2, "HSE06": -15.6, "DD-PBE0": -15.6, "HISS": -17.0, "HSE06, relaxed": -15.5}, "range_in_decades": 2.8}, "400 °C": {"prefactor_THz": 42.0, "log10_of_the_rate_per_second": {"r²SCAN": -8.0, "HSE06": -9.1, "DD-PBE0": -9.1, "HISS": -10.2, "HSE06, relaxed": -9.0}, "range_in_decades": 2.2}}, "notes": ["Its rates count the other saddle given too, while the barrier and the prefactor beside them are those of r²SCAN's highest alone. A height over it is from single points at both saddles, as the search left them, with spin tested only at a narrow gap. Relaxed HSE06 takes HSE06's."]}, {"hop": "Cl moves to another place", "its_move_Å": 4.88, "its_metals": {"kept": "none", "lost": "In3", "gained": "In3Zn"}, "saddles_on_the_way": 2, "film's_change": {"furthest_move": "Cl by 4.88 Å", "move_over_0.5_Å": "1 Cl, 5 O and 1 Ga", "bonds_broken": "3 In–O and 1 Zn–O", "bonds_made": "3 In–O, 1 Ga–O and 1 Zn–O"}, "saddle": {"its_unstable_mode_moves_most": "Cl", "its_anions": [{"atom": "Cl", "its_metals_(and_how_many_O_each_has)": "In at 2.43 Å (4 O), Zn at 2.50 Å (4 O), In at 2.52 Å (5 O)", "Bader_charge_e": -0.62}], "atoms_within_3.5_Å_of_the_moving_Cl_xyz": "Cl 0.00 0.00 0.00; In -0.79 -0.28 -2.28; Zn -0.81 0.83 2.21; In 2.42 -0.22 -0.68; O -2.30 1.04 1.04; O 0.45 -0.77 2.64; O 1.19 -1.07 -2.37; O 2.19 1.54 -1.79; O -2.90 -0.43 -1.46; O 2.93 0.86 1.27; O 2.79 -1.84 0.62; Zn 1.82 2.41 1.73; O -2.33 -1.77 1.89", "imaginary_wavenumber_cm⁻¹": 75}, "end": {"it_is": "a chloride ion", "its_anions": [{"atom": "Cl", "its_metals_(and_how_many_O_each_has)": "In at 2.57 Å (4 O), In at 2.65 Å (5 O), Zn at 2.75 Å (4 O), In at 2.85 Å (5 O)", "Bader_charge_e": -0.65}]}, "end_over_the_start_eV": {"r²SCAN": 2.16, "HSE06": 2.14, "DD-PBE0": 2.14, "HISS": 2.16}, "barrier_eV": {"r²SCAN": 3.02, "HSE06": 3.06, "DD-PBE0": 3.06, "HISS": 3.12, "HSE06, relaxed": 3.05}, "barrier's_range_across_methods": {"eV": 0.1, "percent_of_their_mean": 3}, "zero-point_change_eV": 0.03, "rates": {"100 °C": {"prefactor_THz": 7.1, "log10_of_the_rate_per_second": {"r²SCAN": -27.9, "HSE06": -28.4, "DD-PBE0": -28.4, "HISS": -29.3, "HSE06, relaxed": -28.3}, "range_in_decades": 1.3}, "250 °C": {"prefactor_THz": 8.9, "log10_of_the_rate_per_second": {"r²SCAN": -16.1, "HSE06": -16.5, "DD-PBE0": -16.5, "HISS": -17.1, "HSE06, relaxed": -16.4}, "range_in_decades": 1.0}, "400 °C": {"prefactor_THz": 9.9, "log10_of_the_rate_per_second": {"r²SCAN": -9.6, "HSE06": -9.9, "DD-PBE0": -9.9, "HISS": -10.3, "HSE06, relaxed": -9.8}, "range_in_decades": 0.7}}, "notes": ["At the end, relaxing in HSE06 led to another structure, with a move of 1.0 Å, so that has no value."]}], "notes": ["While its hops were searched, it settled 0.24 eV under the first search's lowest form, in r²SCAN, and they start from there."]}], "note_on_the_runs": "A run of rough relaxations has up to four, with the time of all and the steps of the longest.", "run_times": ["rough r²SCAN relaxations of a search, in our DFT code, 12 runs (169 atoms): 266 to 1,669 s each on 4 vCPUs (AMD EPYC, AMD EPYC 9755, Intel Xeon).", "rough r²SCAN bands, with their saddles and descents, in our DFT code, 61 runs (169 atoms): 251 to 6,206 s each on 4 vCPUs (AMD EPYC, AMD EPYC 9755, Intel Xeon).", "r²SCAN saddle search and single point, in our DFT code, 2 runs (169 atoms): 406 to 419 s each on 8 vCPUs (Intel Xeon).", "single points in HSE06, DD-PBE0, HISS, with the search for lower states, in our DFT code, 4 runs (169 atoms): 38 to 45 s each on one H100.", "HSE06 saddle search and single point, in our DFT code, 2 runs (169 atoms): 31 s each on one H100.", "r²SCAN relaxation and single point, in our DFT code, 2 runs (169 atoms): 248 to 295 s each on 8 vCPUs (AMD EPYC 9755).", "HSE06 relaxation and single point, in our DFT code, 2 runs (169 atoms): 23 to 45 s each on one H100.", "the whole cell's rough r²SCAN force constants, by finite differences, in our DFT code, 4 runs (169 atoms): 200 to 247 s each on one H100.", "single points in r²SCAN, HSE06, DD-PBE0, HISS, with the search for lower states, in our DFT code, 2 runs (169 atoms): 52 s each on one H100."]}